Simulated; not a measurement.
{"formula": "OsNF3", "space_group": "Cmcm", "property": "effective masses", "method": {"name": "r²SCAN+rVV10 without spin–orbit coupling or phonons, as the bare bands' conductivity masses, averaged over each edge's carriers at 300 K", "program": "The DFT code and BoltzTraP2 26.3.1", "known_error": "Our tests don't cover masses that fail their checks, or that are from a gap under 0.1 eV."}, "notes": ["Carrier masses, by BoltzTraP2 on the DFT code's bands in r²SCAN+rVV10 without spin–orbit coupling, whose gap is 0.09 eV. They are averaged over the carriers in all of a band edge's valleys at 300 K, with one relaxation time, and over magnetic domains. The figures in these notes are only a guide, and aren't given as values.", "Values are capped at 50 mₑ. A heavier mass is only rough, and the interpolation's noise can make it far too light.", "The remaining notes are on the crystal's structure and ground state.", "r²SCAN+rVV10 can choose the wrong magnetic order, or give one to a crystal that really has none."], "caution": "Some of these results are doubtful; see the notes after them.", "values": {"electron_mass_mₑ": null, "hole_mass_mₑ": null}, "structure": {"cell": {"a": 8.066, "b": 5.431, "c": 5.344}, "sites": [["Os", "4c", 0, 0.2126, 0.25], ["N", "4a", 0, 0, 0], ["F", "4b", 0, 0.5, 0], ["F", "8g", 0.2309, 0.2683, 0.25]], "relaxed_in": "r²SCAN+rVV10", "starting_structure": "a guess, made by putting other elements into another crystal's structure, and relaxing or resizing it with learned potentials"}, "ground_state": {"method": "r²SCAN+rVV10", "program": "dft", "energy_above_hull_meV_per_atom": 21, "magnetic_order": "antiferromagnetic", "kind_of_order_is_decided_in_this_method": false}, "notes_on_the_results": {"notes": ["Electrons: 5.95 mₑ along c, 6.08 along b and 230 along a, with a harmonic mean of 8.90. Within the layers the mass runs from 5.95 mₑ along c to 6.08 along b, with a harmonic mean of 6.01. Their density-of-states mass, with all bands and valleys, is 14.3 mₑ. At the edge's own wavevector, the next band of its spin lies 1.59 eV higher. Among the states within 0.1 eV of the edge, that vertical distance falls to about 0.21 eV.", "Holes: 0.064 mₑ along c, 3.37 along b and 35.0 along a, with a harmonic mean of 0.19. Within the layers the mass runs from 0.064 mₑ along c to 3.37 along b, with a harmonic mean of 0.13. Their density-of-states mass, with all bands and valleys, is 3.94 mₑ. At the edge's own wavevector, the next band of its spin lies 0.28 eV lower. Among the states within 0.1 eV of the edge, that vertical distance falls to about 0.14 eV.", "The magnetic cell is twice as large as the crystal's primitive cell. That folds the bands, so the next band can be the same one, brought from another wavevector.", "The interpolation failed our checks on a uniform k-mesh of 270 points, so these masses are from one of 672, with any finer points near the band edges.", "With a gap under 0.1 eV the masses are unsure, since a slight error in the levels could close it, or change a light mass greatly.", "A check of the slopes at some points suggests that the interpolation makes the holes about 11% too heavy.", "The remaining notes are on the crystal's structure and ground state.", "The magnetic order is undecided, since the lowest states are too close to rank with confidence.", "In its magnetic order, a distortion shifts atoms by up to 0.02 Å, which is averaged out in the structure that is given.", "In r²SCAN+rVV10, a gap as narrow as this crystal's is often half the real one, or less.", "Spin–orbit coupling takes the ground state's largest spin moment from 0.28 to 0.16 μB."]}, "run_times": {"this_property": ["r²SCAN+rVV10 single point with band energies, 14 runs (20 atoms, 360 k-points, spin-polarised): from 46 s (bands at 1 k-point) to 3.6 min (bands at 392 k-points) on 16 vCPUs (Intel Xeon), summing to 22 min.", "BoltzTraP2, band interpolation and Boltzmann transport (20 atoms, 10 bands, 656 irreducible k-points): 28 s on 4 vCPUs (AMD EPYC).", "BoltzTraP2, band interpolation and Boltzmann transport (20 atoms, 10 bands, 1,865 irreducible k-points): 48 s on 32 vCPUs (AMD EPYC).", "Together these used 6.3 vCPU-hours."]}}